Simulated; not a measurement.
{"series": "Adsorption of compounds of Zr on hydroxylated monoclinic ZrO₂(-111), with 4.5 bridging OH per nm²", "what_changes": "the ligands", "about": "These values are gathered from the members' own records, and the series may have further members that aren't given here. A pair of members is compared in the methods that have both. The methods disagree on it if two put it in opposite orders, each by more than any stated margin, and it's otherwise too close to tell if one is within that margin. Signs are counted likewise. A percentage is null where the mean size is within the margin. Agreement between methods doesn't show that they're right.", "quantities": [{"quantity": "adsorption energy, in eV", "methods_and_checks": ["Plane-wave PAW DFT, with one adsorbate in a periodic slab's cell. A learned potential proposed the poses, r²SCAN+rVV10 relaxed the best, and the other functionals took its lowest structure, which they relaxed again on metals and left as it was elsewhere, so another form may be lower in them. Each value is for the lowest structure found in which the adsorbate stays whole, counted from the clean slab and the free adsorbate, and is negative for binding. A member that reacted in every start, or in effect in its lowest structure, is missing. Reactions weren't searched for and no barrier was calculated, so a member with no remark on a lower product may be only metastable too. Members can also differ in their cell, as each one's coverage shows, and unlike surfaces in their slab's thickness and in how fully they're ended."], "members": [{"member": "Zr(NMe2)4", "note": "0.8 per nm²; Zr bonded to the surface's O at 2.19 Å, hydrogen-bonded, with 1 Zr–O bond of the slab opened; its class is unchecked against measurements", "r²SCAN+rVV10": -3.07, "rev-vdW-DF2": -2.44, "RPBE-D3": -2.48, "HSE06-D3": -3.25, "ωB97M-V": -3.32}, {"member": "ZrCp(NMe2)3", "note": "0.8 per nm²; Zr bonded to the surface's O at 2.11 Å, with 3 Zr–C bonds much stretched, with 1 Zr–O bond of the slab opened; its class is unchecked against measurements; its own record has a doubt", "r²SCAN+rVV10": -1.86, "rev-vdW-DF2": -1.32, "RPBE-D3": -1.54, "HSE06-D3": -2.2, "ωB97M-V": -2.02}, {"member": "Zr(NEtMe)4", "note": "0.8 per nm²; Zr bonded to the surface's O at 2.19 Å, hydrogen-bonded, with 1 Zr–O bond of the slab opened; its class is unchecked against measurements", "r²SCAN+rVV10": -2.27, "rev-vdW-DF2": -1.64, "RPBE-D3": -1.73, "HSE06-D3": -2.49, "ωB97M-V": -2.54}], "agreement": {"margin": 0.05, "all methods": {"on_each_member's_sign": {"agree": 3, "disagree": 0}, "on_each_pair's_order": {"agree": 3, "disagree": 0}}, "rev-vdW-DF2 against r²SCAN+rVV10": {"on_each_member's_sign": {"agree": 3, "disagree": 0}, "on_each_pair's_order": {"agree": 3, "disagree": 0}, "mean_difference": 0.6, "mean_absolute_difference_as_percent_of_the_mean_size": 25.0, "mean_absolute_difference_in_changes_between_members_as_percent_of_their_mean_size": 7.4}, "RPBE-D3 against r²SCAN+rVV10": {"on_each_member's_sign": {"agree": 3, "disagree": 0}, "on_each_pair's_order": {"agree": 3, "disagree": 0}, "mean_difference": 0.483, "mean_absolute_difference_as_percent_of_the_mean_size": 20.1, "mean_absolute_difference_in_changes_between_members_as_percent_of_their_mean_size": 22.3}, "HSE06-D3 against r²SCAN+rVV10": {"on_each_member's_sign": {"agree": 3, "disagree": 0}, "on_each_pair's_order": {"agree": 3, "disagree": 0}, "mean_difference": -0.247, "mean_absolute_difference_as_percent_of_the_mean_size": 10.3, "mean_absolute_difference_in_changes_between_members_as_percent_of_their_mean_size": 13.2}, "ωB97M-V against r²SCAN+rVV10": {"on_each_member's_sign": {"agree": 3, "disagree": 0}, "on_each_pair's_order": {"agree": 3, "disagree": 0}, "mean_difference": -0.227, "mean_absolute_difference_as_percent_of_the_mean_size": 9.4, "mean_absolute_difference_in_changes_between_members_as_percent_of_their_mean_size": 9.1}}}]}